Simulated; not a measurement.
{"formula": "YMg3P3", "space_group": "P6_3/mmc", "property": "band gap", "method": {"name": "HSE06, without phonons or spin–orbit coupling, but for the values that name the coupling", "program": "dft", "known_error": "In our tests on 150 semiconductors to which it gave 1 to 4 eV, HSE06 missed the measured gap by 0.3 eV on average, and was up to about 1 eV too narrow in ionic ones."}, "notes": ["HSE06's band edges were sought on its k-mesh, at points where the ground state's bands lie at or near their edges, and where its own levels pointed to a narrower gap. So a place that symmetry doesn't fix is usually taken from those bands, and is only rough.", "Coordinates of k are in the reciprocal axes of the conventional cell."], "values": {"band_gap_eV": 1.45, "gap_type": "indirect", "valence_top_at": "near k = (0.05, 0.02, 0)", "conduction_bottom_at": "M", "least_direct_gap_eV": 2.28, "least_direct_gap_at": "M", "band_gap_with_spin_orbit_eV": 1.44}, "structure": {"cell": {"a": 4.167, "c": 20.64}, "sites": [["Y", "2a", 0, 0, 0], ["Mg", "2c", "1/3", "2/3", 0.25], ["Mg", "4f", "1/3", "2/3", 0.6296], ["P", "2d", "1/3", "2/3", 0.75], ["P", "4f", "1/3", "2/3", 0.0785]], "relaxed_in": "r²SCAN", "starting_structure": "a guess, made by putting other elements into another crystal's structure, and relaxing or resizing it with learned potentials"}, "ground_state": {"method": "r²SCAN", "program": "dft", "energy_above_hull_meV_per_atom": 52, "band_gap_eV": 1.14, "magnetic_order": "none"}, "notes_on_the_results": {"notes": ["The gap with spin–orbit coupling is HSE06's, less the 0.01 eV that the coupling takes from the gap in r²SCAN on this structure."]}, "run_times": {"this_property": ["HSE06 single point with band energies (14 atoms, 98 k-points, bands at 3 k-points): 28 s on 16 vCPUs (AMD EPYC).", "r²SCAN+SOC single point with band energies (14 atoms, 72 k-points, with a search for the band edges over many further k-points): 9 s on 16 vCPUs (AMD EPYC).", "Together these used 9.9 vCPU-minutes.", "Of these, the runs added for a study of the band edges with spin–orbit coupling (methods run: r²SCAN+SOC) used 2.4 vCPU-minutes.", "A calculation may also rest on runs that weren't added for it."]}}